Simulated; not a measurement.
{"material": "P-3m1 BaMg₂Bi₂(0001) on F-43m AlP(111)A", "family": "junctions of semiconductors and insulators", "design": {"substrate": "AlP", "film": "BaMg2Bi2", "fit": 1}, "method": "One abrupt interface between two stoichiometric slabs in vacuum, at 0 K, with the film strained to the substrate. Indices are on the axes of each space group's standard setting. Each crystal was relaxed beforehand in r²SCAN+rVV10 in VASP. The learned potential PET-MAD ranked its faces and endings, and with D3 chose the arrangement, and but for magnetic metals and some other magnets set the film's thinning and inner displacements and each slab's far face, which DFT holds as they are. r²SCAN+rVV10 in our DFT code (PAW, 480 eV, dipole correction) relaxed up to 6 Å on each side of the interface, and the same atoms of each slab alone, for up to three pairs of endings. The values are those of the pair with the highest work of separation less the cost of its two cuts, which is the potential's less what the bare slabs gain in DFT. Band edges are those of the unstrained bulk crystals in HSE06, plus any spin–orbit shift, lined up by the atoms' potentials in each slab's middle, and followed to the interface along any field there. The spin–orbit shifts of BaMg₂Bi₂ are HSE06's own, on that build. They're how far the whole zone's edges move, against the mean potential, when the coupling is turned on.", "check_against_measurements": {"summary": "The valence offsets were compared with published measurements on 103 pairs, whatever face was measured, and the conduction offsets on 40, many of them derived from measured gaps. They were 0.91 and 0.93 eV off (root mean square). Half of the valence offsets were within 0.38 eV, but 19 missed by over 1 eV, and the worst by 3.9 eV. Sorted afterwards, those with a face that is said to be made neutral by a partly filled plane, or with a warning of a field, did no better than predicting no change, and those with a gap of over 6 eV were about 1.2 eV off. The work and the dipole are unchecked. About a fifth of the library was added after this comparison: most of its magnets, ordered alloys and semimetals, every crystal of over 24 atoms, and those with Pr, Nd or a noble gas.", "properties": {"valence offset": {"bar": "missed, with a mean error in a change of 0.92 eV, against a bar of 0.35 and 1.76 for predicting no change", "least_change_taken_as_resolved": "0.95 eV"}, "conduction offset": {"bar": "missed, with a mean error in a change of 0.70 eV, against a bar of 0.35 and 1.42 for predicting no change", "least_change_taken_as_resolved": "0.95 eV"}}}, "known_limit": "Our DFT code often warns that a k-mesh, which is shifted off Γ, lacks the crystal's symmetry. For 107 bulk crystals with that warning, the HSE06 gaps were within 0.1 eV of VASP's. Its effect on the slabs is untested.", "warnings": ["Nothing tests how far the two crystals would react in time, or whether this interface could be grown. Other faces, endings or oxygen contents can give very different values."], "caution": "Some of these results are doubtful; see the notes after them.", "substrate": {"formula": "AlP", "space_group": "F-43m", "lattice_lengths_A": [5.464, 5.464, 5.464], "face": "(111)A", "cells_in_the_ending": 4, "outer_planes_before_relaxing": "Al₃, P₄ at 0.8 Å", "on_the_relaxed_bare_face": "each element's outermost atom lies at a depth of 0.0 Å for Al and 0.1 Å for P", "hse06_gap_eV": 2.27, "r2scan_rvv10_gap_without_spin_orbit_coupling_eV": 1.86, "spin_orbit_coupling_included": false, "bare_ionisation_energy_eV": 5.39, "bare_electron_affinity_eV": 3.12}, "film": {"formula": "BaMg2Bi2", "space_group": "P-3m1", "lattice_lengths_A": [4.86, 4.86, 8.248], "face": "(0001)", "cells_in_the_ending": 1, "outer_planes_before_relaxing": "Mg, Bi at 0.9 Å", "on_the_relaxed_bare_face": "each element's outermost atom lies at a depth of 0.0 Å for Mg, 0.5 Å for Bi and 2.7 Å for Ba", "note": "The lattice lengths are the unstrained crystal's, and the bare levels the strained film's.", "hse06_gap_eV": 0.49, "r2scan_rvv10_gap_without_spin_orbit_coupling_eV": 1.05, "spin_orbit_coupling_included": true, "bare_ionisation_energy_eV": 3.79, "bare_electron_affinity_eV": 3.3}, "fit": "7 cells of BaMg₂Bi₂(0001) on 12 of AlP(111)A, with [5-4-10] along [2-1-1], in 155.1 Å² and 273 atoms; the film is strained by +4.1% and +4.1% in the plane and −2.7% along its normal", "values": {"valence_offset_eV": 1.46, "conduction_offset_eV": -0.32, "work_of_separation_J_per_m2": 1.05, "shortest_distance_across_A": 2.46, "interface_dipole_eV": -0.14, "alignment": "straddling (type I), with the lower conduction edge in BaMg₂Bi₂ and the higher valence edge in BaMg₂Bi₂"}, "standard_errors": {}, "definitions": {"valence_offset_eV": "The film's valence edge less the substrate's.", "conduction_offset_eV": "The film's conduction edge less the substrate's.", "work_of_separation_J_per_m2": "The energy to part the interface into two relaxed slabs, with the film still strained.", "shortest_distance_across_A": "The shortest distance between an atom of the substrate and one of the film.", "interface_dipole_eV": "How far joining raises the film's levels against the substrate's, from where a common vacuum level puts them."}, "search": ["the learned potential PET-MAD, with D3's dispersion, relaxed 32 placings of 2 pairs of endings, and has a work of separation of 1.02 J/m² for this one", "AlP(111)A is made neutral by a partly filled outer plane, and ends, before relaxing and in 4 cells of its face, in Al₃, P₄ at 0.8 Å", "BaMg₂Bi₂ ends, before relaxing and in one cell of its face, in Mg, Bi at 0.9 Å"], "other_endings": ["in the same DFT with AlP ending in P, Al₄ at 2.4 Å, which ranks 0.17 J/m² behind: valence offset +1.74 eV, conduction offset −0.04 eV, dipole −1.04 eV and work of separation 1.12 J/m², with a bare ionisation energy of 6.57 eV for AlP and Mg–P nearest across (its joined cell's furthest atom, of Bi, moved 1.47 Å; less sure, for a field in a slab, states deep in a bare slab's gap, a rearranged joined cell and a rearranged bare slab)"], "bonding": "shortest distance across 2.46 Å (Mg–P, the film's atom first); contacts within 1.17 times their covalent radii and 0.7 Å of both atoms' shortest: Mg–P 7.1 per nm² at 2.46–2.80 Å, Bi–Al 3.9 per nm² at 2.82–2.96 Å, Mg–Al 1.3 per nm² at 2.91–3.03 Å", "structure": {"cell_A": [[11.59, 6.692, 0.0], [-11.59, 6.692, 0.0], [0.0, 0.0, 57.6]], "symbols": "Al P P P P Al Al Al Al P P P P Al Al Al Al P P P P Al Al Al Al P P P P Al Al Al Al P P P P Al Al Al Al P P P P Al Al Al Al P P P P Al Al Al Al P P P P Al Al Al Al P P P P Al Al Al Al P P P P Al Al Al Al P P P P Al Al Al Al P P P P Al Al Al Al P P P P Al Al Al Al P P P P Al Al Al Al P P P P Al Al Al Al P P P P Al Al Al Al P P P P Al Al Al Al P P P P Al Al Al Al P P P P Al Al Al Al P P P P Al Al Al Al P P P P Al Al Al Mg Bi Ba Bi Mg Mg Bi Ba Bi Mg Mg Bi Ba Bi Mg Mg Bi Ba Bi Mg Mg Bi Ba Bi Mg Mg Bi Ba Bi Mg Mg Bi Ba Bi Mg Mg Bi Ba Bi Mg Mg Bi Ba Bi Mg Mg Bi Ba Bi Mg Mg Bi Ba Bi Mg Mg Bi Ba Bi Mg Mg Bi Ba Bi Mg Mg Bi Ba Bi Mg Mg Bi Ba Bi Mg Mg Bi Ba Bi Mg Mg Bi Ba Bi Mg Mg Bi Ba Bi Mg Mg Bi Ba Bi Mg Mg Bi Ba Bi Mg Mg Bi Ba Bi Mg", "substrate_atoms": 168, "positions_from_the_learned_potential_A": [[-1.93, 7.81, 6.78], [-0.09, 8.87, 7.67], [-9.66, 5.69, 7.67], [3.95, 8.87, 7.67], [-5.8, 5.58, 7.5], [11.45, 6.61, 8.55], [-1.93, 10.21, 8.55], [-7.58, 6.61, 8.55], [1.93, 10.04, 8.19], [1.93, 10.04, 10.66], [-7.72, 6.69, 10.89], [-1.93, 10.04, 10.89], [-0.01, 13.38, 10.89], [-1.93, 7.81, 11.61], [0.0, 11.15, 11.61], [1.93, 7.81, 11.61], [3.86, 11.15, 11.61], [3.86, 11.15, 13.98], [1.93, 7.81, 13.98], [0.0, 11.15, 13.98], [-1.93, 7.81, 13.98], [0.0, 8.92, 14.77], [1.93, 12.27, 14.77], [3.86, 8.92, 14.77], [-5.8, 5.58, 14.77], [-5.8, 5.58, 17.13], [3.86, 8.92, 17.13], [1.93, 12.27, 17.13], [0.0, 8.92, 17.13], [1.93, 10.04, 17.92], [-7.73, 6.69, 17.92], [-1.93, 10.04, 17.92], [-0.0, 13.38, 17.92], [0.0, 0.0, 20.29], [-1.93, 10.04, 20.29], [-7.73, 6.69, 20.29], [1.93, 10.04, 20.29], [3.86, 11.15, 21.07], [1.93, 7.81, 21.07], [0.0, 11.15, 21.07], [-1.93, 7.81, 21.07], [-1.96, 7.81, 23.48], [-0.01, 11.11, 23.37], [1.9, 7.79, 23.47], [3.87, 11.14, 23.42], [-5.81, 5.53, 24.32], [3.83, 8.92, 24.23], [1.9, 12.25, 24.09], [-0.04, 8.93, 24.27], [-0.09, 9.04, 26.66], [1.69, 12.32, 26.37], [3.77, 8.91, 26.58], [-5.85, 5.46, 26.71], [5.72, 9.87, 27.4], [-7.94, 6.39, 27.22], [1.93, 10.19, 27.14], [1.93, 1.12, 6.78], [3.77, 2.18, 7.67], [5.79, 5.69, 7.67], [-3.77, 8.87, 7.67], [9.66, 5.58, 7.5], [3.72, 6.61, 8.55], [1.93, 3.51, 8.55], [7.87, 6.61, 8.55], [5.79, 3.35, 8.19], [5.8, 3.35, 10.66], [7.73, 6.69, 10.89], [1.93, 3.35, 10.89], [3.86, 6.69, 10.89], [1.93, 1.12, 11.61], [3.86, 4.46, 11.61], [-5.8, 7.81, 11.61], [7.73, 4.46, 11.61], [-3.86, 11.15, 13.98], [-5.8, 7.81, 13.98], [3.86, 4.46, 13.98], [1.93, 1.12, 13.98], [3.86, 2.23, 14.77], [5.8, 5.58, 14.77], [-3.86, 8.92, 14.77], [9.66, 5.58, 14.77], [9.66, 5.58, 17.13], [-3.86, 8.92, 17.13], [5.8, 5.58, 17.13], [3.86, 2.23, 17.13], [5.8, 3.35, 17.92], [7.73, 6.69, 17.92], [1.93, 3.35, 17.92], [3.86, 6.69, 17.92], [3.86, 6.69, 20.29], [1.93, 3.35, 20.29], [7.73, 6.69, 20.29], [5.8, 3.35, 20.29], [-3.86, 11.15, 21.07], [-5.8, 7.81, 21.07], [3.86, 4.46, 21.07], [1.93, 1.12, 21.07], [-9.64, 7.81, 23.38], [3.89, 4.45, 23.48], [-5.74, 7.75, 23.45], [7.7, 4.47, 23.45], [-1.91, 12.27, 24.11], [-3.88, 8.95, 24.31], [5.8, 5.61, 24.3], [-7.67, 8.86, 24.15], [-7.71, 8.74, 26.53], [5.74, 5.71, 26.75], [-3.95, 9.04, 26.69], [-1.75, 12.34, 26.4], [-2.08, 10.27, 27.39], [7.89, 6.66, 26.92], [5.65, 3.42, 27.32], [5.79, 7.81, 6.78], [7.63, 8.87, 7.67], [-1.93, 5.69, 7.67], [0.09, 2.18, 7.67], [1.93, 5.58, 7.5], [-4.01, 6.61, 8.55], [-5.8, 3.51, 8.55], [0.14, 6.61, 8.55], [-1.93, 3.35, 8.19], [-1.93, 3.35, 10.66], [0.01, 6.69, 10.89], [-5.79, 3.35, 10.89], [-3.87, 6.69, 10.89], [5.8, 7.81, 11.61], [-3.86, 4.46, 11.61], [9.66, 7.81, 11.61], [0.0, 4.46, 11.61], [0.0, 4.46, 13.98], [-1.93, 1.12, 13.98], [-3.86, 4.46, 13.98], [5.8, 7.81, 13.98], [-3.86, 2.23, 14.77], [-1.93, 5.58, 14.77], [-0.0, 2.23, 14.77], [1.93, 5.58, 14.77], [1.93, 5.58, 17.13], [0.0, 2.23, 17.13], [-1.93, 5.58, 17.13], [-3.86, 2.23, 17.13], [-1.93, 3.35, 17.92], [0.0, 6.69, 17.92], [5.8, 10.04, 17.92], [-3.86, 6.69, 17.92], [-3.86, 6.69, 20.29], [-5.8, 3.35, 20.29], [0.0, 6.69, 20.29], [-1.93, 3.35, 20.29], [0.0, 4.46, 21.07], [-1.93, 1.12, 21.07], [-3.86, 4.46, 21.07], [5.8, 7.81, 21.07], [5.8, 7.83, 23.48], [-3.84, 4.5, 23.47], [9.63, 7.81, 23.39], [0.01, 4.45, 23.45], [1.94, 5.55, 24.26], [-0.01, 2.18, 24.11], [-1.9, 5.59, 24.3], [-3.84, 2.28, 24.23], [-3.76, 2.3, 26.63], [-1.81, 5.6, 26.68], [0.02, 2.0, 26.43], [1.99, 5.52, 26.68], [1.9, 3.23, 26.62], [0.09, 6.81, 27.43], [-1.63, 3.35, 27.27], [-8.95, 5.66, 50.82], [-0.12, 13.3, 50.38], [2.09, 1.84, 48.17], [-8.95, 5.66, 46.03], [-0.12, 13.31, 45.16], [-8.95, 5.67, 43.11], [-0.12, 13.31, 42.24], [2.09, 1.84, 40.12], [-8.95, 5.66, 38.0], [-0.12, 13.31, 37.13], [-8.95, 5.67, 35.09], [-0.12, 13.31, 34.21], [2.02, 1.81, 32.04], [-8.96, 5.77, 29.78], [-0.0, 13.35, 28.06], [5.95, 8.52, 50.82], [3.19, 9.48, 50.38], [-6.19, 4.71, 48.17], [5.95, 8.53, 46.03], [3.19, 9.49, 45.16], [5.95, 8.53, 43.11], [3.2, 9.49, 42.24], [-6.19, 4.71, 40.12], [5.95, 8.53, 38.0], [3.19, 9.49, 37.13], [5.95, 8.53, 35.09], [3.2, 9.49, 34.21], [-6.33, 4.65, 32.17], [5.86, 8.6, 30.0], [3.72, 6.89, 28.01], [0.99, 7.57, 50.82], [-1.77, 8.52, 50.38], [0.43, 10.44, 48.17], [0.99, 7.58, 46.03], [-1.78, 8.53, 45.16], [0.99, 7.58, 43.11], [-1.77, 8.53, 42.24], [0.43, 10.44, 40.12], [0.99, 7.58, 38.0], [-1.78, 8.53, 37.13], [0.99, 7.58, 35.09], [-1.77, 8.53, 34.21], [0.43, 10.46, 31.82], [1.22, 7.45, 29.9], [-3.85, 6.72, 27.57], [-2.32, 11.39, 50.82], [6.5, 5.66, 50.38], [8.71, 7.58, 48.17], [-2.33, 11.4, 46.03], [6.5, 5.66, 45.16], [-2.32, 11.4, 43.11], [6.51, 5.66, 42.24], [8.71, 7.57, 40.12], [-2.33, 11.4, 38.0], [6.5, 5.66, 37.13], [-2.32, 11.4, 35.09], [6.51, 5.66, 34.21], [8.76, 7.56, 32.07], [-2.32, 11.58, 29.85], [6.52, 5.75, 29.42], [4.3, 3.74, 50.82], [1.54, 4.7, 50.38], [3.74, 6.62, 48.17], [4.3, 3.75, 46.03], [1.53, 4.71, 45.16], [4.3, 3.75, 43.11], [1.54, 4.71, 42.24], [3.74, 6.62, 40.12], [4.3, 3.75, 38.0], [1.53, 4.71, 37.13], [4.3, 3.75, 35.09], [1.54, 4.71, 34.21], [3.76, 6.64, 32.13], [4.42, 3.73, 29.95], [1.53, 4.7, 29.33], [-0.67, 2.79, 50.82], [-3.43, 3.75, 50.38], [-1.22, 5.66, 48.17], [-0.67, 2.8, 46.03], [-3.43, 3.75, 45.16], [-0.67, 2.8, 43.11], [-3.43, 3.75, 42.24], [-1.22, 5.66, 40.12], [-0.67, 2.8, 38.0], [-3.43, 3.75, 37.13], [-0.67, 2.8, 35.09], [-3.43, 3.75, 34.21], [-1.16, 5.74, 32.09], [-0.76, 2.84, 29.91], [-3.53, 3.81, 29.7], [-3.98, 6.61, 50.82], [-6.74, 7.57, 50.38], [-4.53, 9.49, 48.17], [-3.98, 6.62, 46.03], [-6.74, 7.58, 45.16], [-3.98, 6.62, 43.11], [-6.74, 7.57, 42.24], [-4.53, 9.49, 40.12], [-3.98, 6.62, 38.0], [-6.74, 7.58, 37.13], [-3.98, 6.62, 35.09], [-6.74, 7.57, 34.21], [-4.42, 9.53, 32.11], [-4.04, 6.54, 30.4], [-6.62, 7.48, 29.69]], "relaxed_positions_A": [[-1.93, 7.81, 6.78], [-0.09, 8.87, 7.67], [-9.66, 5.69, 7.67], [3.95, 8.87, 7.67], [-5.8, 5.58, 7.5], [11.45, 6.61, 8.55], [-1.93, 10.21, 8.55], [-7.58, 6.61, 8.55], [1.93, 10.04, 8.19], [1.93, 10.04, 10.66], [-7.72, 6.69, 10.89], [-1.93, 10.04, 10.89], [-0.01, 13.38, 10.89], [-1.93, 7.81, 11.61], [0.0, 11.15, 11.61], [1.93, 7.81, 11.61], [3.86, 11.15, 11.61], [3.86, 11.15, 13.98], [1.93, 7.81, 13.98], [0.0, 11.15, 13.98], [-1.93, 7.81, 13.98], [0.0, 8.92, 14.77], [1.93, 12.27, 14.77], [3.86, 8.92, 14.77], [-5.8, 5.58, 14.77], [-5.8, 5.58, 17.13], [3.86, 8.92, 17.13], [1.93, 12.27, 17.13], [0.0, 8.92, 17.13], [1.93, 10.04, 17.92], [-7.73, 6.69, 17.92], [-1.93, 10.04, 17.92], [0.0, 13.38, 17.92], [0.0, 0.0, 20.29], [-1.93, 10.04, 20.29], [-7.73, 6.69, 20.29], [1.93, 10.04, 20.29], [3.86, 11.15, 21.07], [1.93, 7.81, 21.07], [0.0, 11.15, 21.07], [-1.93, 7.81, 21.07], [-1.97, 7.8, 23.47], [-0.0, 11.11, 23.38], [1.9, 7.78, 23.47], [3.87, 11.14, 23.43], [-5.8, 5.52, 24.34], [3.84, 8.91, 24.22], [1.9, 12.24, 24.13], [-0.05, 8.91, 24.25], [-0.12, 8.99, 26.64], [1.71, 12.31, 26.44], [3.8, 8.89, 26.57], [-5.84, 5.44, 26.73], [5.74, 9.86, 27.41], [-7.9, 6.39, 27.27], [1.91, 10.11, 26.99], [1.93, 1.12, 6.78], [3.77, 2.18, 7.67], [5.79, 5.69, 7.67], [-3.77, 8.87, 7.67], [9.66, 5.58, 7.5], [3.72, 6.61, 8.55], [1.93, 3.51, 8.55], [7.87, 6.61, 8.55], [5.79, 3.35, 8.19], [5.8, 3.35, 10.66], [7.73, 6.69, 10.89], [1.93, 3.35, 10.89], [3.86, 6.69, 10.89], [1.93, 1.12, 11.61], [3.86, 4.46, 11.61], [-5.8, 7.81, 11.61], [7.73, 4.46, 11.61], [-3.86, 11.15, 13.98], [-5.8, 7.81, 13.98], [3.86, 4.46, 13.98], [1.93, 1.12, 13.98], [3.86, 2.23, 14.77], [5.8, 5.58, 14.77], [-3.86, 8.92, 14.77], [9.66, 5.58, 14.77], [9.66, 5.58, 17.13], [-3.86, 8.92, 17.13], [5.8, 5.58, 17.13], [3.86, 2.23, 17.13], [5.8, 3.35, 17.92], [7.73, 6.69, 17.92], [1.93, 3.35, 17.92], [3.86, 6.69, 17.92], [3.86, 6.69, 20.29], [1.93, 3.35, 20.29], [7.73, 6.69, 20.29], [5.8, 3.35, 20.29], [-3.86, 11.15, 21.07], [-5.8, 7.81, 21.07], [3.86, 4.46, 21.07], [1.93, 1.12, 21.07], [-9.63, 7.8, 23.39], [3.9, 4.45, 23.49], [-5.75, 7.75, 23.46], [7.7, 4.46, 23.45], [-1.91, 12.26, 24.12], [-3.89, 8.95, 24.32], [5.82, 5.62, 24.32], [-7.67, 8.86, 24.18], [-7.7, 8.74, 26.56], [5.79, 5.72, 26.78], [-3.96, 9.04, 26.7], [-1.71, 12.33, 26.41], [-2.08, 10.25, 27.36], [7.97, 6.61, 27.12], [5.65, 3.44, 27.35], [5.79, 7.81, 6.78], [7.63, 8.87, 7.67], [-1.93, 5.69, 7.67], [0.09, 2.18, 7.67], [1.93, 5.58, 7.5], [-4.01, 6.61, 8.55], [-5.8, 3.51, 8.55], [0.14, 6.61, 8.55], [-1.93, 3.35, 8.19], [-1.93, 3.35, 10.66], [0.01, 6.69, 10.89], [-5.79, 3.35, 10.89], [-3.87, 6.69, 10.89], [5.8, 7.81, 11.61], [-3.86, 4.46, 11.61], [9.66, 7.81, 11.61], [0.0, 4.46, 11.61], [0.0, 4.46, 13.98], [-1.93, 1.12, 13.98], [-3.86, 4.46, 13.98], [5.8, 7.81, 13.98], [-3.86, 2.23, 14.77], [-1.93, 5.58, 14.77], [0.0, 2.23, 14.77], [1.93, 5.58, 14.77], [1.93, 5.58, 17.13], [0.0, 2.23, 17.13], [-1.93, 5.58, 17.13], [-3.86, 2.23, 17.13], [-1.93, 3.35, 17.92], [0.0, 6.69, 17.92], [5.8, 10.04, 17.92], [-3.86, 6.69, 17.92], [-3.86, 6.69, 20.29], [-5.8, 3.35, 20.29], [0.0, 6.69, 20.29], [-1.93, 3.35, 20.29], [0.0, 4.46, 21.07], [-1.93, 1.12, 21.07], [-3.86, 4.46, 21.07], [5.8, 7.81, 21.07], [5.81, 7.82, 23.47], [-3.84, 4.48, 23.48], [9.63, 7.81, 23.4], [0.0, 4.45, 23.45], [1.94, 5.54, 24.27], [-0.0, 2.18, 24.13], [-1.91, 5.58, 24.32], [-3.84, 2.26, 24.27], [-3.75, 2.25, 26.68], [-1.83, 5.58, 26.7], [0.01, 1.99, 26.45], [1.97, 5.5, 26.71], [1.89, 3.2, 26.74], [0.06, 6.77, 27.43], [-1.65, 3.33, 27.28], [-8.96, 5.74, 50.84], [-0.13, 13.39, 50.4], [2.08, 1.93, 48.18], [-8.96, 5.75, 46.05], [-0.13, 13.4, 45.17], [-8.96, 5.75, 43.13], [-0.12, 13.4, 42.25], [2.08, 1.92, 40.14], [-8.96, 5.75, 38.02], [-0.13, 13.4, 37.15], [-8.96, 5.75, 35.1], [-0.12, 13.4, 34.23], [2.01, 1.9, 32.12], [-8.93, 5.91, 29.88], [0.01, 13.36, 28.07], [5.95, 8.61, 50.84], [3.18, 9.57, 50.4], [-6.2, 4.79, 48.18], [5.94, 8.62, 46.05], [3.18, 9.57, 45.17], [5.95, 8.62, 43.13], [3.19, 9.57, 42.25], [-6.2, 4.79, 40.14], [5.94, 8.62, 38.02], [3.18, 9.57, 37.15], [5.95, 8.62, 35.1], [3.19, 9.57, 34.23], [-6.31, 4.75, 32.22], [5.81, 8.7, 30.05], [3.72, 6.86, 27.97], [0.98, 7.65, 50.84], [-1.78, 8.61, 50.4], [0.42, 10.53, 48.18], [0.98, 7.66, 46.05], [-1.79, 8.62, 45.17], [0.98, 7.66, 43.13], [-1.78, 8.62, 42.25], [0.42, 10.53, 40.14], [0.98, 7.66, 38.02], [-1.79, 8.62, 37.15], [0.98, 7.66, 35.1], [-1.78, 8.62, 34.23], [0.44, 10.53, 31.85], [1.19, 7.52, 29.91], [-3.86, 6.73, 27.57], [-2.33, 11.48, 50.84], [6.5, 5.74, 50.4], [8.7, 7.66, 48.18], [-2.33, 11.49, 46.05], [6.49, 5.75, 45.17], [-2.33, 11.49, 43.13], [6.5, 5.75, 42.25], [8.7, 7.66, 40.14], [-2.33, 11.49, 38.02], [6.49, 5.75, 37.15], [-2.33, 11.49, 35.1], [6.5, 5.75, 34.23], [8.74, 7.63, 32.1], [-2.4, 11.63, 29.82], [6.43, 5.82, 29.45], [4.29, 3.83, 50.84], [1.53, 4.79, 50.4], [3.74, 6.71, 48.18], [4.29, 3.84, 46.05], [1.53, 4.79, 45.17], [4.29, 3.84, 43.13], [1.53, 4.79, 42.25], [3.74, 6.7, 40.14], [4.29, 3.84, 38.02], [1.53, 4.79, 37.15], [4.29, 3.84, 35.1], [1.53, 4.79, 34.23], [3.74, 6.72, 32.17], [4.39, 3.79, 30.0], [1.53, 4.76, 29.38], [-0.68, 2.87, 50.84], [-3.44, 3.83, 50.4], [-1.23, 5.75, 48.18], [-0.68, 2.88, 46.05], [-3.44, 3.84, 45.17], [-0.68, 2.88, 43.13], [-3.44, 3.84, 42.25], [-1.23, 5.75, 40.14], [-0.68, 2.88, 38.02], [-3.44, 3.84, 37.15], [-0.68, 2.88, 35.1], [-3.44, 3.84, 34.23], [-1.17, 5.8, 32.14], [-0.78, 2.9, 29.95], [-3.54, 3.89, 29.7], [-3.99, 6.7, 50.84], [-6.75, 7.65, 50.4], [-4.54, 9.57, 48.18], [-3.99, 6.71, 46.05], [-6.75, 7.66, 45.17], [-3.99, 6.71, 43.13], [-6.75, 7.66, 42.25], [-4.54, 9.57, 40.14], [-3.99, 6.71, 38.02], [-6.75, 7.66, 37.15], [-3.99, 6.71, 35.1], [-6.75, 7.66, 34.23], [-4.44, 9.6, 32.17], [-4.0, 6.66, 30.41], [-6.61, 7.58, 29.74]], "largest_force_eV_per_A": 0.025}, "notes_on_the_results": {"warnings": ["AlP's bare levels, and so the dipole, are those of its partly filled plane, and may be far from a real surface's. So may the line-up, where the crystals hardly bond.", "The joined cell has rearranged, moving an atom of Mg in BaMg₂Bi₂ by 3.2 Å, and another search could end elsewhere.", "The crystals have begun to react or mix, and the values include that. These atoms have lost at least half of their shortest bonds to their own crystal, and are bonded to the other: 1 Mg of BaMg₂Bi₂ (from Bi to P).", "The comparison with measurements had no search of the whole zone, and took every spin–orbit shift from r²SCAN, so it doesn't test how the edges of BaMg₂Bi₂ are found here."]}, "run_times": ["structure search with the learned potential PET-MAD and D3 (273 atoms): 856 s on 16 vCPUs (AMD EPYC).", "r²SCAN+rVV10 potentials and edges of a bulk crystal in our DFT code, 2 runs (2 to 5 atoms): 4 to 12 s each on 16 vCPUs (AMD EPYC).", "HSE06 band edges of a bulk crystal in our DFT code, 2 runs (2 to 5 atoms): 4 to 9 s each on 16 vCPUs (AMD EPYC).", "r²SCAN+rVV10 relaxation of a slab in our DFT code, 5 runs (105 to 273 atoms): 97 to 1,028 s each on 16 vCPUs (AMD EPYC, Intel Xeon).", "r²SCAN+rVV10 single point of a slab in our DFT code, 5 runs (105 to 273 atoms): 40 to 361 s each on 16 vCPUs (AMD EPYC).", "HSE06 band edges of AlP, at listed points and over the zone, in our DFT code (2 atoms): 7 s on 16 vCPUs (Intel Xeon).", "HSE06 band edges of BaMg₂Bi₂, at listed points and over the zone, in our DFT code (5 atoms): 14 s on 16 vCPUs (Intel Xeon).", "HSE06 band edges of BaMg₂Bi₂ over the zone, without and with spin–orbit coupling, each started from r²SCAN, in our DFT code (5 atoms): 392 s on 16 vCPUs (Intel Xeon)."]}